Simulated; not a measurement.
{"series": "Thermal ALD from RhCp(CO)2 and O2 and then H2", "what_changes": "the film or its face", "about": "These values are gathered from the members' own records, and the series may have further members that aren't given here. A pair of members is compared in the methods that have both. The methods disagree on it if two put it in opposite orders, each by more than any stated margin, and it's otherwise too close to tell if one is within that margin. Signs are counted likewise. A percentage is null where the mean size is within the margin. Agreement between methods doesn't show that they're right.", "quantities": [{"quantity": "the lowest temperature at which the film grows, limited or not, in K", "methods_and_checks": ["Our own mean-field simulations of thermal ALD on one face of the film, every 25 °C from 50 to 650 °C, with rate constants from plane-wave DFT: rev-vdW-DF2's structures and vibrations, and each functional's single points. Doses are 10 Pa of the precursor for 2 s and 100 Pa of each co-reactant for 10 s. optB88-vdW is close kin to rev-vdW-DF2, and RPBE has no dispersion, which can give a molecule a false barrier to landing. The model has only the film's own surface and buries free carbon only where a quantity says so, so it can miss the decomposition that ends a real window. It assumes that by-products never return, so that an uphill cycle can run, that a dose of Si or B limits itself, and that just one layer of a compound film can react in a cycle, and mixes freely. It also assumes that H and a co-reactant's own species don't crowd the precursor's, though in DFT's layers they do. Many windows rest on that, so a note gives rev-vdW-DF2's value with shared crowding where it differs. Each cycle has its own list of steps, whose choice can change a carbon-bearing precursor's growth hundreds of times, and decide whether there is any. A full layer can jam, since a step's products need their whole size in it, which can give a false lack of growth. Growth can be very sensitive to those sizes: making one residue 7% smaller cut one cycle's a hundredfold, and giving fragments that differ only in H their own sizes, in place of one, moved some onsets by over 200 K, in several functionals alike. Growth counts as the film's where it's near its composition, the precursor doesn't go on depositing with its residues, and no one foreign solid stays favoured, with over one atom a nm² of its foreign elements on the face, through all the doses (in unlimited growth, the precursor's) of the last cycle, or of most of the last ones where they swing. One usually is after some dose, so a real film may be impure. Growth doesn't count as self-limited where a longer dose of the precursor, or of a co-reactant with Al or Zn, was found to raise the deposit steeply, to several layers. All four functionals put every checked deposition from a halide, a carbonyl or RuO4 too far uphill, by about half of its enthalpy's mean size, so a lack of growth, or etching, may be false even where they agree. This model missed our pass mark against published processes (70% of each outcome right, and temperatures within 50 K, better than guessing their median and 75% in order). So did an earlier version, whose cases guided its changes. It ran at its own doses, on flat faces, and is fitted to no case, but wasn't built blind to any. Growth counted, self-limited or not, at any temperature that the paper tried, unless one foreign solid stayed favoured. The figures are rev-vdW-DF2's. Its new cases are too few for a pass. Of 6 processes that grew the metal, it grew it in 3, but all of those are just old cases with one more dose. In 6 that grew an oxide or a nitride, it grew no metal, but nothing else either. For 7 precursors, its temperatures of decomposition were a mean 219 K from the published ones (42% of the absolute temperature; +162 K with its sign), or 120 K (23%; +40 K) if their carbon can become graphite, against 85 K for guessing their median. Many of the published ones are only upper bounds, and one is disputed. On the old cases, which are no test of the changes, it grew the metal in 19 of the 24 that did (RPBE in 4, and rev-vdW-DF2 in 2 if every adsorbate crowds every other), and wrongly in 3 of the 11 that didn't. It was off by 78 K (16%; +58 K) in 18 lowest reported temperatures of growth, against 47 K for guessing, and by 267 K (50%; +255 K) in 8 of decomposition, or 126 K (24%; +37 K) with graphite, against 86 K. Temperatures outside 50 to 650 °C count as those ends, and without graphite 9 of the 15 precursors didn't decompose below 650 °C. Most of the processes that grew the metal burn the ligands of Ru, Rh or Ir, and none confirms the model's growth from a chloride, or of a silicide or an aluminide. The model also missed our pass mark on published processes for Co, Cu, Ni, Pt, W and four nitrides, with no silicide or aluminide among them. They were listed beforehand, but the model was then changed after runs on closely related cycles, and a few weren't calculated. In rev-vdW-DF2 it grew the metal in 13 of 15 that did (7 if every adsorbate crowds every other, and 4 in RPBE), though two of those were only a Cu precursor's own decomposition. The count stayed at 13 until more of nitrogen's steps were added, which made it 14, but that came after these results had been seen, so the gain is no test. It grew the metal in just 2 of 12 more that had been set aside as poorer tests. It grew a conducting nitride in 2 of 10 that did, and only from 450 °C. Of 28 that gave an oxide, another nitride or nothing, it wrongly grew the conductor in 11 (4 with that crowding), and nothing in 14. With O₂ or O₃ as the only co-reactant, all 12 processes of Co, Cu, Ni and W really gave oxides, but it gave the metal in 7. It was off by a mean 122 K (23% of the absolute temperature; +89 K with its sign) in 11 lowest reported temperatures of growth, most of all on the nitrides, against 79 K for guessing their median. In 11 temperatures of decomposition, many only bounds and none on Cu or Ni, it was off by 264 K (51%; +264 K), or 135 K (26%; +84 K) with graphite, against 66 K. Those figures count as 650 °C the 2 that didn't grow below that, and the 7 that didn't decompose (1 with graphite)."], "members": [{"member": "Rh(100)", "note": "Perhaps lower in rev-vdW-DF2 and r²SCAN+rVV10. At 225 °C rev-vdW-DF2 favours solid C after RhCp(CO)2, by 1.03 eV an atom; and RhO2 after O2, by 0.50 eV an atom. The model keeps such atoms on top, for another dose to remove, so a real film may be less pure, or that solid. As the precursor lands, a ligand already lets go of much of its hold on the metal, so its binding includes that, and its first barriers aren't those of the whole molecule. Whether a search finds such a form is partly chance, and can make similar precursors' binding differ by over 2 eV. The precursor's carbon has no sink in the model's main runs, so any that stays shuts the face, and limits the growth by assumption. A lack of deposition by the precursor alone, or a window's upper end, is therefore no sign that it's stable. In the other limit, if its carbon can also become graphite with no barrier, which may be too easy, the precursor alone first goes on depositing at 250 °C in rev-vdW-DF2. Only bare C atoms and chains become graphite, so any other fragments can jam the face, and delay that by over 100 K. RhO2 leaves as fast as its vapour pressure in the model allows at 350 to 425 °C in RPBE. That rate is an upper bound, and the pressure can be several powers of ten off, so any etching, onset or end of growth there is unsure. Near or below the simulated amounts of O*, DFT's layers rebuild the face or react, so their saturation is unsure, and a real face may go on reacting.", "rev-vdW-DF2": 323.0, "r²SCAN+rVV10": 323.0, "optB88-vdW": 398.0, "RPBE": 398.0}, {"member": "Rh(111)", "note": "Perhaps lower in r²SCAN+rVV10. With shared crowding, 573 K. The cycles already deposit from 423 K in RPBE (solid C), and only the favouring of that solid keeps this from counting. How much of it would form wasn't calculated. At 250 °C rev-vdW-DF2 favours solid C after RhCp(CO)2, by 0.98 eV an atom; and RhO2 after O2, by 0.38 eV an atom. The model keeps such atoms on top, for another dose to remove, so a real film may be less pure, or that solid. The precursor's carbon has no sink in the model's main runs, so any that stays shuts the face, and limits the growth by assumption. A lack of deposition by the precursor alone, or a window's upper end, is therefore no sign that it's stable. In the other limit, if its carbon can also become graphite with no barrier, which may be too easy, the precursor alone first goes on depositing at 400 °C in rev-vdW-DF2. Only bare C atoms and chains become graphite, so any other fragments can jam the face, and delay that by over 100 K. RhO2 leaves as fast as its vapour pressure in the model allows at 350 to 400 °C in RPBE. That rate is an upper bound, and the pressure can be several powers of ten off, so any etching, onset or end of growth there is unsure. ", "rev-vdW-DF2": 373.0, "r²SCAN+rVV10": 323.0, "optB88-vdW": 373.0, "RPBE": 498.0}, {"member": "Rh(211)", "note": "With shared crowding, 323 K. At 275 °C rev-vdW-DF2 favours solid C after RhCp(CO)2, by 1.45 eV an atom; and RhO2 after O2, by 0.46 eV an atom. The model keeps such atoms on top, for another dose to remove, so a real film may be less pure, or that solid. In the model all sites are alike, and each fragment and top has the best place that was found, so on this face every site can act as the step's edge, and the terraces have no paths of their own. As the precursor lands, a ligand already lets go of much of its hold on the metal, so its binding includes that, and its first barriers aren't those of the whole molecule. Whether a search finds such a form is partly chance, and can make similar precursors' binding differ by over 2 eV. The precursor's carbon has no sink in the model's main runs, so any that stays shuts the face, and limits the growth by assumption. A lack of deposition by the precursor alone, or a window's upper end, is therefore no sign that it's stable. In the other limit, if its carbon can also become graphite with no barrier, which may be too easy, the precursor alone first goes on depositing at 350 °C in rev-vdW-DF2. Only bare C atoms and chains become graphite, so any other fragments can jam the face, and delay that by over 100 K. RhO2 leaves as fast as its vapour pressure in the model allows at 350 to 425 °C in RPBE. That rate is an upper bound, and the pressure can be several powers of ten off, so any etching, onset or end of growth there is unsure. At 50 °C in RPBE the cycles don't settle, but swing, and their mean is given. Such swings need the model's uniform layer, and may not be real. Near or below the simulated amounts of O*, DFT's layers rebuild the face or react, so their saturation is unsure, and a real face may go on reacting.", "rev-vdW-DF2": 423.0, "r²SCAN+rVV10": 423.0, "optB88-vdW": 448.0, "RPBE": 398.0}], "agreement": {"margin": 25.0, "all methods but RPBE": {"on_each_member's_sign": {"agree": 3, "disagree": 0}, "on_each_pair's_order": {"agree": 2, "disagree": 0, "too_close_to_tell": 1}}, "all methods": {"on_each_member's_sign": {"agree": 3, "disagree": 0}, "on_each_pair's_order": {"agree": 0, "disagree": 1, "too_close_to_tell": 2}}, "r²SCAN+rVV10 against rev-vdW-DF2": {"on_each_member's_sign": {"agree": 3, "disagree": 0}, "on_each_pair's_order": {"agree": 2, "disagree": 0, "too_close_to_tell": 1}, "mean_difference": -16.7, "mean_absolute_difference_as_percent_of_the_mean_size": 4.5, "mean_absolute_difference_in_changes_between_members_as_percent_of_their_mean_size": 50.0}, "optB88-vdW against rev-vdW-DF2": {"on_each_member's_sign": {"agree": 3, "disagree": 0}, "on_each_pair's_order": {"agree": 2, "disagree": 0, "too_close_to_tell": 1}, "mean_difference": 33.3, "mean_absolute_difference_as_percent_of_the_mean_size": 8.9, "mean_absolute_difference_in_changes_between_members_as_percent_of_their_mean_size": 75.0}, "RPBE against rev-vdW-DF2": {"on_each_member's_sign": {"agree": 3, "disagree": 0}, "on_each_pair's_order": {"agree": 1, "disagree": 1, "too_close_to_tell": 1}, "mean_difference": 58.3, "mean_absolute_difference_as_percent_of_the_mean_size": 20.1, "mean_absolute_difference_in_changes_between_members_as_percent_of_their_mean_size": 150.0}}}, {"quantity": "the lowest temperature at which one dose of the precursor by itself leaves a C atom a nm² in broken ligands, in K", "methods_and_checks": ["Our own mean-field simulations of thermal ALD on one face of the film, every 25 °C from 50 to 650 °C, with rate constants from plane-wave DFT: rev-vdW-DF2's structures and vibrations, and each functional's single points. Doses are 10 Pa of the precursor for 2 s and 100 Pa of each co-reactant for 10 s. optB88-vdW is close kin to rev-vdW-DF2, and RPBE has no dispersion, which can give a molecule a false barrier to landing. The model has only the film's own surface and buries free carbon only where a quantity says so, so it can miss the decomposition that ends a real window. It assumes that by-products never return, so that an uphill cycle can run, that a dose of Si or B limits itself, and that just one layer of a compound film can react in a cycle, and mixes freely. It also assumes that H and a co-reactant's own species don't crowd the precursor's, though in DFT's layers they do. Many windows rest on that, so a note gives rev-vdW-DF2's value with shared crowding where it differs. Each cycle has its own list of steps, whose choice can change a carbon-bearing precursor's growth hundreds of times, and decide whether there is any. A full layer can jam, since a step's products need their whole size in it, which can give a false lack of growth. Growth can be very sensitive to those sizes: making one residue 7% smaller cut one cycle's a hundredfold, and giving fragments that differ only in H their own sizes, in place of one, moved some onsets by over 200 K, in several functionals alike. Growth counts as the film's where it's near its composition, the precursor doesn't go on depositing with its residues, and no one foreign solid stays favoured, with over one atom a nm² of its foreign elements on the face, through all the doses (in unlimited growth, the precursor's) of the last cycle, or of most of the last ones where they swing. One usually is after some dose, so a real film may be impure. Growth doesn't count as self-limited where a longer dose of the precursor, or of a co-reactant with Al or Zn, was found to raise the deposit steeply, to several layers. All four functionals put every checked deposition from a halide, a carbonyl or RuO4 too far uphill, by about half of its enthalpy's mean size, so a lack of growth, or etching, may be false even where they agree. This model missed our pass mark against published processes (70% of each outcome right, and temperatures within 50 K, better than guessing their median and 75% in order). So did an earlier version, whose cases guided its changes. It ran at its own doses, on flat faces, and is fitted to no case, but wasn't built blind to any. Growth counted, self-limited or not, at any temperature that the paper tried, unless one foreign solid stayed favoured. The figures are rev-vdW-DF2's. Its new cases are too few for a pass. Of 6 processes that grew the metal, it grew it in 3, but all of those are just old cases with one more dose. In 6 that grew an oxide or a nitride, it grew no metal, but nothing else either. For 7 precursors, its temperatures of decomposition were a mean 219 K from the published ones (42% of the absolute temperature; +162 K with its sign), or 120 K (23%; +40 K) if their carbon can become graphite, against 85 K for guessing their median. Many of the published ones are only upper bounds, and one is disputed. On the old cases, which are no test of the changes, it grew the metal in 19 of the 24 that did (RPBE in 4, and rev-vdW-DF2 in 2 if every adsorbate crowds every other), and wrongly in 3 of the 11 that didn't. It was off by 78 K (16%; +58 K) in 18 lowest reported temperatures of growth, against 47 K for guessing, and by 267 K (50%; +255 K) in 8 of decomposition, or 126 K (24%; +37 K) with graphite, against 86 K. Temperatures outside 50 to 650 °C count as those ends, and without graphite 9 of the 15 precursors didn't decompose below 650 °C. Most of the processes that grew the metal burn the ligands of Ru, Rh or Ir, and none confirms the model's growth from a chloride, or of a silicide or an aluminide. The model also missed our pass mark on published processes for Co, Cu, Ni, Pt, W and four nitrides, with no silicide or aluminide among them. They were listed beforehand, but the model was then changed after runs on closely related cycles, and a few weren't calculated. In rev-vdW-DF2 it grew the metal in 13 of 15 that did (7 if every adsorbate crowds every other, and 4 in RPBE), though two of those were only a Cu precursor's own decomposition. The count stayed at 13 until more of nitrogen's steps were added, which made it 14, but that came after these results had been seen, so the gain is no test. It grew the metal in just 2 of 12 more that had been set aside as poorer tests. It grew a conducting nitride in 2 of 10 that did, and only from 450 °C. Of 28 that gave an oxide, another nitride or nothing, it wrongly grew the conductor in 11 (4 with that crowding), and nothing in 14. With O₂ or O₃ as the only co-reactant, all 12 processes of Co, Cu, Ni and W really gave oxides, but it gave the metal in 7. It was off by a mean 122 K (23% of the absolute temperature; +89 K with its sign) in 11 lowest reported temperatures of growth, most of all on the nitrides, against 79 K for guessing their median. In 11 temperatures of decomposition, many only bounds and none on Cu or Ni, it was off by 264 K (51%; +264 K), or 135 K (26%; +84 K) with graphite, against 66 K. Those figures count as 650 °C the 2 that didn't grow below that, and the 7 that didn't decompose (1 with graphite)."], "members": [{"member": "Rh(100)", "note": "Perhaps lower in rev-vdW-DF2 and RPBE. As the precursor lands, a ligand already lets go of much of its hold on the metal, so its binding includes that, and its first barriers aren't those of the whole molecule. Whether a search finds such a form is partly chance, and can make similar precursors' binding differ by over 2 eV. The precursor's carbon has no sink in the model's main runs, so any that stays shuts the face, and limits the growth by assumption. A lack of deposition by the precursor alone, or a window's upper end, is therefore no sign that it's stable. In the other limit, if its carbon can also become graphite with no barrier, which may be too easy, the precursor alone first goes on depositing at 250 °C in rev-vdW-DF2. Only bare C atoms and chains become graphite, so any other fragments can jam the face, and delay that by over 100 K. Near or below the simulated amounts of O*, DFT's layers rebuild the face or react, so their saturation is unsure, and a real face may go on reacting.", "rev-vdW-DF2": 323.0, "r²SCAN+rVV10": 348.0, "optB88-vdW": 348.0, "RPBE": 323.0}, {"member": "Rh(111)", "note": "With shared crowding, 373 K. The precursor's carbon has no sink in the model's main runs, so any that stays shuts the face, and limits the growth by assumption. A lack of deposition by the precursor alone, or a window's upper end, is therefore no sign that it's stable. In the other limit, if its carbon can also become graphite with no barrier, which may be too easy, the precursor alone first goes on depositing at 400 °C in rev-vdW-DF2. Only bare C atoms and chains become graphite, so any other fragments can jam the face, and delay that by over 100 K.", "rev-vdW-DF2": 348.0, "r²SCAN+rVV10": 348.0, "optB88-vdW": 373.0, "RPBE": 373.0}, {"member": "Rh(211)", "note": "Perhaps lower in rev-vdW-DF2, r²SCAN+rVV10 and optB88-vdW. In the model all sites are alike, and each fragment and top has the best place that was found, so on this face every site can act as the step's edge, and the terraces have no paths of their own. As the precursor lands, a ligand already lets go of much of its hold on the metal, so its binding includes that, and its first barriers aren't those of the whole molecule. Whether a search finds such a form is partly chance, and can make similar precursors' binding differ by over 2 eV. The precursor's carbon has no sink in the model's main runs, so any that stays shuts the face, and limits the growth by assumption. A lack of deposition by the precursor alone, or a window's upper end, is therefore no sign that it's stable. In the other limit, if its carbon can also become graphite with no barrier, which may be too easy, the precursor alone first goes on depositing at 350 °C in rev-vdW-DF2. Only bare C atoms and chains become graphite, so any other fragments can jam the face, and delay that by over 100 K. Near or below the simulated amounts of O*, DFT's layers rebuild the face or react, so their saturation is unsure, and a real face may go on reacting.", "rev-vdW-DF2": 323.0, "r²SCAN+rVV10": 323.0, "optB88-vdW": 323.0, "RPBE": 373.0}], "agreement": {"margin": 25.0, "all methods but RPBE": {"on_each_member's_sign": {"agree": 3, "disagree": 0}, "on_each_pair's_order": {"agree": 0, "disagree": 0, "too_close_to_tell": 3}}, "all methods": {"on_each_member's_sign": {"agree": 3, "disagree": 0}, "on_each_pair's_order": {"agree": 0, "disagree": 0, "too_close_to_tell": 3}}, "r²SCAN+rVV10 against rev-vdW-DF2": {"on_each_member's_sign": {"agree": 3, "disagree": 0}, "on_each_pair's_order": {"agree": 0, "disagree": 0, "too_close_to_tell": 3}, "mean_difference": 8.33, "mean_absolute_difference_as_percent_of_the_mean_size": 2.5, "mean_absolute_difference_in_changes_between_members_as_percent_of_their_mean_size": null}, "optB88-vdW against rev-vdW-DF2": {"on_each_member's_sign": {"agree": 3, "disagree": 0}, "on_each_pair's_order": {"agree": 0, "disagree": 0, "too_close_to_tell": 3}, "mean_difference": 16.7, "mean_absolute_difference_as_percent_of_the_mean_size": 5.0, "mean_absolute_difference_in_changes_between_members_as_percent_of_their_mean_size": null}, "RPBE against rev-vdW-DF2": {"on_each_member's_sign": {"agree": 3, "disagree": 0}, "on_each_pair's_order": {"agree": 0, "disagree": 0, "too_close_to_tell": 3}, "mean_difference": 25.0, "mean_absolute_difference_as_percent_of_the_mean_size": 7.5, "mean_absolute_difference_in_changes_between_members_as_percent_of_their_mean_size": null}}}, {"quantity": "the lowest temperature at which the precursor by itself goes on depositing if its carbon can also become graphite with no barrier, in K", "methods_and_checks": ["Our own mean-field simulations of thermal ALD on one face of the film, every 25 °C from 50 to 650 °C, with rate constants from plane-wave DFT: rev-vdW-DF2's structures and vibrations, and each functional's single points. Doses are 10 Pa of the precursor for 2 s and 100 Pa of each co-reactant for 10 s. optB88-vdW is close kin to rev-vdW-DF2, and RPBE has no dispersion, which can give a molecule a false barrier to landing. The model has only the film's own surface and buries free carbon only where a quantity says so, so it can miss the decomposition that ends a real window. It assumes that by-products never return, so that an uphill cycle can run, that a dose of Si or B limits itself, and that just one layer of a compound film can react in a cycle, and mixes freely. It also assumes that H and a co-reactant's own species don't crowd the precursor's, though in DFT's layers they do. Many windows rest on that, so a note gives rev-vdW-DF2's value with shared crowding where it differs. Each cycle has its own list of steps, whose choice can change a carbon-bearing precursor's growth hundreds of times, and decide whether there is any. A full layer can jam, since a step's products need their whole size in it, which can give a false lack of growth. Growth can be very sensitive to those sizes: making one residue 7% smaller cut one cycle's a hundredfold, and giving fragments that differ only in H their own sizes, in place of one, moved some onsets by over 200 K, in several functionals alike. Growth counts as the film's where it's near its composition, the precursor doesn't go on depositing with its residues, and no one foreign solid stays favoured, with over one atom a nm² of its foreign elements on the face, through all the doses (in unlimited growth, the precursor's) of the last cycle, or of most of the last ones where they swing. One usually is after some dose, so a real film may be impure. Growth doesn't count as self-limited where a longer dose of the precursor, or of a co-reactant with Al or Zn, was found to raise the deposit steeply, to several layers. All four functionals put every checked deposition from a halide, a carbonyl or RuO4 too far uphill, by about half of its enthalpy's mean size, so a lack of growth, or etching, may be false even where they agree. This model missed our pass mark against published processes (70% of each outcome right, and temperatures within 50 K, better than guessing their median and 75% in order). So did an earlier version, whose cases guided its changes. It ran at its own doses, on flat faces, and is fitted to no case, but wasn't built blind to any. Growth counted, self-limited or not, at any temperature that the paper tried, unless one foreign solid stayed favoured. The figures are rev-vdW-DF2's. Its new cases are too few for a pass. Of 6 processes that grew the metal, it grew it in 3, but all of those are just old cases with one more dose. In 6 that grew an oxide or a nitride, it grew no metal, but nothing else either. For 7 precursors, its temperatures of decomposition were a mean 219 K from the published ones (42% of the absolute temperature; +162 K with its sign), or 120 K (23%; +40 K) if their carbon can become graphite, against 85 K for guessing their median. Many of the published ones are only upper bounds, and one is disputed. On the old cases, which are no test of the changes, it grew the metal in 19 of the 24 that did (RPBE in 4, and rev-vdW-DF2 in 2 if every adsorbate crowds every other), and wrongly in 3 of the 11 that didn't. It was off by 78 K (16%; +58 K) in 18 lowest reported temperatures of growth, against 47 K for guessing, and by 267 K (50%; +255 K) in 8 of decomposition, or 126 K (24%; +37 K) with graphite, against 86 K. Temperatures outside 50 to 650 °C count as those ends, and without graphite 9 of the 15 precursors didn't decompose below 650 °C. Most of the processes that grew the metal burn the ligands of Ru, Rh or Ir, and none confirms the model's growth from a chloride, or of a silicide or an aluminide. The model also missed our pass mark on published processes for Co, Cu, Ni, Pt, W and four nitrides, with no silicide or aluminide among them. They were listed beforehand, but the model was then changed after runs on closely related cycles, and a few weren't calculated. In rev-vdW-DF2 it grew the metal in 13 of 15 that did (7 if every adsorbate crowds every other, and 4 in RPBE), though two of those were only a Cu precursor's own decomposition. The count stayed at 13 until more of nitrogen's steps were added, which made it 14, but that came after these results had been seen, so the gain is no test. It grew the metal in just 2 of 12 more that had been set aside as poorer tests. It grew a conducting nitride in 2 of 10 that did, and only from 450 °C. Of 28 that gave an oxide, another nitride or nothing, it wrongly grew the conductor in 11 (4 with that crowding), and nothing in 14. With O₂ or O₃ as the only co-reactant, all 12 processes of Co, Cu, Ni and W really gave oxides, but it gave the metal in 7. It was off by a mean 122 K (23% of the absolute temperature; +89 K with its sign) in 11 lowest reported temperatures of growth, most of all on the nitrides, against 79 K for guessing their median. In 11 temperatures of decomposition, many only bounds and none on Cu or Ni, it was off by 264 K (51%; +264 K), or 135 K (26%; +84 K) with graphite, against 66 K. Those figures count as 650 °C the 2 that didn't grow below that, and the 7 that didn't decompose (1 with graphite)."], "members": [{"member": "Rh(100)", "note": "As the precursor lands, a ligand already lets go of much of its hold on the metal, so its binding includes that, and its first barriers aren't those of the whole molecule. Whether a search finds such a form is partly chance, and can make similar precursors' binding differ by over 2 eV. The precursor's carbon has no sink in the model's main runs, so any that stays shuts the face, and limits the growth by assumption. A lack of deposition by the precursor alone, or a window's upper end, is therefore no sign that it's stable. In the other limit, if its carbon can also become graphite with no barrier, which may be too easy, the precursor alone first goes on depositing at 250 °C in rev-vdW-DF2. Only bare C atoms and chains become graphite, so any other fragments can jam the face, and delay that by over 100 K. Near or below the simulated amounts of O*, DFT's layers rebuild the face or react, so their saturation is unsure, and a real face may go on reacting.", "rev-vdW-DF2": 523.0, "r²SCAN+rVV10": 548.0, "optB88-vdW": 498.0, "RPBE": 498.0}, {"member": "Rh(111)", "note": "The precursor's carbon has no sink in the model's main runs, so any that stays shuts the face, and limits the growth by assumption. A lack of deposition by the precursor alone, or a window's upper end, is therefore no sign that it's stable. In the other limit, if its carbon can also become graphite with no barrier, which may be too easy, the precursor alone first goes on depositing at 400 °C in rev-vdW-DF2. Only bare C atoms and chains become graphite, so any other fragments can jam the face, and delay that by over 100 K.", "rev-vdW-DF2": 673.0, "r²SCAN+rVV10": 673.0, "optB88-vdW": 673.0, "RPBE": 598.0}, {"member": "Rh(211)", "note": "With shared crowding, 498 K. In the model all sites are alike, and each fragment and top has the best place that was found, so on this face every site can act as the step's edge, and the terraces have no paths of their own. As the precursor lands, a ligand already lets go of much of its hold on the metal, so its binding includes that, and its first barriers aren't those of the whole molecule. Whether a search finds such a form is partly chance, and can make similar precursors' binding differ by over 2 eV. The precursor's carbon has no sink in the model's main runs, so any that stays shuts the face, and limits the growth by assumption. A lack of deposition by the precursor alone, or a window's upper end, is therefore no sign that it's stable. In the other limit, if its carbon can also become graphite with no barrier, which may be too easy, the precursor alone first goes on depositing at 350 °C in rev-vdW-DF2. Only bare C atoms and chains become graphite, so any other fragments can jam the face, and delay that by over 100 K. Near or below the simulated amounts of O*, DFT's layers rebuild the face or react, so their saturation is unsure, and a real face may go on reacting.", "rev-vdW-DF2": 623.0, "r²SCAN+rVV10": 673.0, "optB88-vdW": 623.0, "RPBE": 573.0}], "agreement": {"margin": 25.0, "all methods but RPBE": {"on_each_member's_sign": {"agree": 3, "disagree": 0}, "on_each_pair's_order": {"agree": 2, "disagree": 0, "too_close_to_tell": 1}}, "all methods": {"on_each_member's_sign": {"agree": 3, "disagree": 0}, "on_each_pair's_order": {"agree": 2, "disagree": 0, "too_close_to_tell": 1}}, "r²SCAN+rVV10 against rev-vdW-DF2": {"on_each_member's_sign": {"agree": 3, "disagree": 0}, "on_each_pair's_order": {"agree": 2, "disagree": 0, "too_close_to_tell": 1}, "mean_difference": 25.0, "mean_absolute_difference_as_percent_of_the_mean_size": 4.1, "mean_absolute_difference_in_changes_between_members_as_percent_of_their_mean_size": 33.3}, "optB88-vdW against rev-vdW-DF2": {"on_each_member's_sign": {"agree": 3, "disagree": 0}, "on_each_pair's_order": {"agree": 3, "disagree": 0}, "mean_difference": -8.33, "mean_absolute_difference_as_percent_of_the_mean_size": 1.4, "mean_absolute_difference_in_changes_between_members_as_percent_of_their_mean_size": 16.7}, "RPBE against rev-vdW-DF2": {"on_each_member's_sign": {"agree": 3, "disagree": 0}, "on_each_pair's_order": {"agree": 2, "disagree": 0, "too_close_to_tell": 1}, "mean_difference": -50.0, "mean_absolute_difference_as_percent_of_the_mean_size": 8.2, "mean_absolute_difference_in_changes_between_members_as_percent_of_their_mean_size": 33.3}}}, {"quantity": "the width of the film's window of self-limited growth up to 400 °C, in K (25 for each temperature in it)", "methods_and_checks": ["Our own mean-field simulations of thermal ALD on one face of the film, every 25 °C from 50 to 650 °C, with rate constants from plane-wave DFT: rev-vdW-DF2's structures and vibrations, and each functional's single points. Doses are 10 Pa of the precursor for 2 s and 100 Pa of each co-reactant for 10 s. optB88-vdW is close kin to rev-vdW-DF2, and RPBE has no dispersion, which can give a molecule a false barrier to landing. The model has only the film's own surface and buries free carbon only where a quantity says so, so it can miss the decomposition that ends a real window. It assumes that by-products never return, so that an uphill cycle can run, that a dose of Si or B limits itself, and that just one layer of a compound film can react in a cycle, and mixes freely. It also assumes that H and a co-reactant's own species don't crowd the precursor's, though in DFT's layers they do. Many windows rest on that, so a note gives rev-vdW-DF2's value with shared crowding where it differs. Each cycle has its own list of steps, whose choice can change a carbon-bearing precursor's growth hundreds of times, and decide whether there is any. A full layer can jam, since a step's products need their whole size in it, which can give a false lack of growth. Growth can be very sensitive to those sizes: making one residue 7% smaller cut one cycle's a hundredfold, and giving fragments that differ only in H their own sizes, in place of one, moved some onsets by over 200 K, in several functionals alike. Growth counts as the film's where it's near its composition, the precursor doesn't go on depositing with its residues, and no one foreign solid stays favoured, with over one atom a nm² of its foreign elements on the face, through all the doses (in unlimited growth, the precursor's) of the last cycle, or of most of the last ones where they swing. One usually is after some dose, so a real film may be impure. Growth doesn't count as self-limited where a longer dose of the precursor, or of a co-reactant with Al or Zn, was found to raise the deposit steeply, to several layers. All four functionals put every checked deposition from a halide, a carbonyl or RuO4 too far uphill, by about half of its enthalpy's mean size, so a lack of growth, or etching, may be false even where they agree. This model missed our pass mark against published processes (70% of each outcome right, and temperatures within 50 K, better than guessing their median and 75% in order). So did an earlier version, whose cases guided its changes. It ran at its own doses, on flat faces, and is fitted to no case, but wasn't built blind to any. Growth counted, self-limited or not, at any temperature that the paper tried, unless one foreign solid stayed favoured. The figures are rev-vdW-DF2's. Its new cases are too few for a pass. Of 6 processes that grew the metal, it grew it in 3, but all of those are just old cases with one more dose. In 6 that grew an oxide or a nitride, it grew no metal, but nothing else either. For 7 precursors, its temperatures of decomposition were a mean 219 K from the published ones (42% of the absolute temperature; +162 K with its sign), or 120 K (23%; +40 K) if their carbon can become graphite, against 85 K for guessing their median. Many of the published ones are only upper bounds, and one is disputed. On the old cases, which are no test of the changes, it grew the metal in 19 of the 24 that did (RPBE in 4, and rev-vdW-DF2 in 2 if every adsorbate crowds every other), and wrongly in 3 of the 11 that didn't. It was off by 78 K (16%; +58 K) in 18 lowest reported temperatures of growth, against 47 K for guessing, and by 267 K (50%; +255 K) in 8 of decomposition, or 126 K (24%; +37 K) with graphite, against 86 K. Temperatures outside 50 to 650 °C count as those ends, and without graphite 9 of the 15 precursors didn't decompose below 650 °C. Most of the processes that grew the metal burn the ligands of Ru, Rh or Ir, and none confirms the model's growth from a chloride, or of a silicide or an aluminide. The model also missed our pass mark on published processes for Co, Cu, Ni, Pt, W and four nitrides, with no silicide or aluminide among them. They were listed beforehand, but the model was then changed after runs on closely related cycles, and a few weren't calculated. In rev-vdW-DF2 it grew the metal in 13 of 15 that did (7 if every adsorbate crowds every other, and 4 in RPBE), though two of those were only a Cu precursor's own decomposition. The count stayed at 13 until more of nitrogen's steps were added, which made it 14, but that came after these results had been seen, so the gain is no test. It grew the metal in just 2 of 12 more that had been set aside as poorer tests. It grew a conducting nitride in 2 of 10 that did, and only from 450 °C. Of 28 that gave an oxide, another nitride or nothing, it wrongly grew the conductor in 11 (4 with that crowding), and nothing in 14. With O₂ or O₃ as the only co-reactant, all 12 processes of Co, Cu, Ni and W really gave oxides, but it gave the metal in 7. It was off by a mean 122 K (23% of the absolute temperature; +89 K with its sign) in 11 lowest reported temperatures of growth, most of all on the nitrides, against 79 K for guessing their median. In 11 temperatures of decomposition, many only bounds and none on Cu or Ni, it was off by 264 K (51%; +264 K), or 135 K (26%; +84 K) with graphite, against 66 K. Those figures count as 650 °C the 2 that didn't grow below that, and the 7 that didn't decompose (1 with graphite)."], "members": [{"member": "Rh(100)", "note": "With shared crowding, 250 K. The precursor's own deposition leaves 200 K of rev-vdW-DF2's window if its carbon can also become graphite with no barrier. At 225 °C rev-vdW-DF2 favours solid C after RhCp(CO)2, by 1.03 eV an atom; and RhO2 after O2, by 0.50 eV an atom. The model keeps such atoms on top, for another dose to remove, so a real film may be less pure, or that solid. As the precursor lands, a ligand already lets go of much of its hold on the metal, so its binding includes that, and its first barriers aren't those of the whole molecule. Whether a search finds such a form is partly chance, and can make similar precursors' binding differ by over 2 eV. The precursor's carbon has no sink in the model's main runs, so any that stays shuts the face, and limits the growth by assumption. A lack of deposition by the precursor alone, or a window's upper end, is therefore no sign that it's stable. In the other limit, if its carbon can also become graphite with no barrier, which may be too easy, the precursor alone first goes on depositing at 250 °C in rev-vdW-DF2. Only bare C atoms and chains become graphite, so any other fragments can jam the face, and delay that by over 100 K. RhO2 leaves as fast as its vapour pressure in the model allows at 350 to 425 °C in RPBE. That rate is an upper bound, and the pressure can be several powers of ten off, so any etching, onset or end of growth there is unsure. Near or below the simulated amounts of O*, DFT's layers rebuild the face or react, so their saturation is unsure, and a real face may go on reacting.", "rev-vdW-DF2": 375.0, "r²SCAN+rVV10": 375.0, "optB88-vdW": 300.0, "RPBE": 275.0}, {"member": "Rh(111)", "note": "With shared crowding, 125 K. At 250 °C rev-vdW-DF2 favours solid C after RhCp(CO)2, by 0.98 eV an atom; and RhO2 after O2, by 0.38 eV an atom. The model keeps such atoms on top, for another dose to remove, so a real film may be less pure, or that solid. The precursor's carbon has no sink in the model's main runs, so any that stays shuts the face, and limits the growth by assumption. A lack of deposition by the precursor alone, or a window's upper end, is therefore no sign that it's stable. In the other limit, if its carbon can also become graphite with no barrier, which may be too easy, the precursor alone first goes on depositing at 400 °C in rev-vdW-DF2. Only bare C atoms and chains become graphite, so any other fragments can jam the face, and delay that by over 100 K. RhO2 leaves as fast as its vapour pressure in the model allows at 350 to 400 °C in RPBE. That rate is an upper bound, and the pressure can be several powers of ten off, so any etching, onset or end of growth there is unsure. ", "rev-vdW-DF2": 325.0, "r²SCAN+rVV10": 325.0, "optB88-vdW": 325.0, "RPBE": 200.0}, {"member": "Rh(211)", "note": "With shared crowding, 200 K. The precursor's own deposition leaves 200 K of rev-vdW-DF2's window if its carbon can also become graphite with no barrier. At 275 °C rev-vdW-DF2 favours solid C after RhCp(CO)2, by 1.45 eV an atom; and RhO2 after O2, by 0.46 eV an atom. The model keeps such atoms on top, for another dose to remove, so a real film may be less pure, or that solid. In the model all sites are alike, and each fragment and top has the best place that was found, so on this face every site can act as the step's edge, and the terraces have no paths of their own. As the precursor lands, a ligand already lets go of much of its hold on the metal, so its binding includes that, and its first barriers aren't those of the whole molecule. Whether a search finds such a form is partly chance, and can make similar precursors' binding differ by over 2 eV. The precursor's carbon has no sink in the model's main runs, so any that stays shuts the face, and limits the growth by assumption. A lack of deposition by the precursor alone, or a window's upper end, is therefore no sign that it's stable. In the other limit, if its carbon can also become graphite with no barrier, which may be too easy, the precursor alone first goes on depositing at 350 °C in rev-vdW-DF2. Only bare C atoms and chains become graphite, so any other fragments can jam the face, and delay that by over 100 K. RhO2 leaves as fast as its vapour pressure in the model allows at 350 to 425 °C in RPBE. That rate is an upper bound, and the pressure can be several powers of ten off, so any etching, onset or end of growth there is unsure. At 50 °C in RPBE the cycles don't settle, but swing, and their mean is given. Such swings need the model's uniform layer, and may not be real. Near or below the simulated amounts of O*, DFT's layers rebuild the face or react, so their saturation is unsure, and a real face may go on reacting.", "rev-vdW-DF2": 275.0, "r²SCAN+rVV10": 275.0, "optB88-vdW": 250.0, "RPBE": 300.0}], "agreement": {"margin": 25.0, "all methods but RPBE": {"on_each_member's_sign": {"agree": 3, "disagree": 0}, "on_each_pair's_order": {"agree": 2, "disagree": 0, "too_close_to_tell": 1}}, "all methods": {"on_each_member's_sign": {"agree": 3, "disagree": 0}, "on_each_pair's_order": {"agree": 0, "disagree": 1, "too_close_to_tell": 2}}, "r²SCAN+rVV10 against rev-vdW-DF2": {"on_each_member's_sign": {"agree": 3, "disagree": 0}, "on_each_pair's_order": {"agree": 3, "disagree": 0}, "mean_difference": 0.0, "mean_absolute_difference_as_percent_of_the_mean_size": 0.0, "mean_absolute_difference_in_changes_between_members_as_percent_of_their_mean_size": 0.0}, "optB88-vdW against rev-vdW-DF2": {"on_each_member's_sign": {"agree": 3, "disagree": 0}, "on_each_pair's_order": {"agree": 2, "disagree": 0, "too_close_to_tell": 1}, "mean_difference": -33.3, "mean_absolute_difference_as_percent_of_the_mean_size": 10.3, "mean_absolute_difference_in_changes_between_members_as_percent_of_their_mean_size": 75.0}, "RPBE against rev-vdW-DF2": {"on_each_member's_sign": {"agree": 3, "disagree": 0}, "on_each_pair's_order": {"agree": 1, "disagree": 1, "too_close_to_tell": 1}, "mean_difference": -66.7, "mean_absolute_difference_as_percent_of_the_mean_size": 25.6, "mean_absolute_difference_in_changes_between_members_as_percent_of_their_mean_size": 150.0}}}]}